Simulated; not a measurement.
{"series": "Selective deposition: MoO₂Cl₂ [dichlorodioxomolybdenum] on a layer of Hthd [2,2,6,6-tetramethyl-3,5-heptanedione (enol)] on each surface", "what_changes": "the surface", "about": "These values are gathered from the members' own records, and the series may have further members that aren't given here. A pair of members is compared in the methods that have both. The methods disagree on it if two put it in opposite orders, each by more than any stated margin, and it's otherwise too close to tell if one is within that margin. Signs are counted likewise. A percentage is null where the mean size is within the margin. Agreement between methods doesn't show that they're right.", "quantities": [{"quantity": "the whole precursor's adsorption energy on the full layer, in eV", "methods_and_checks": ["Plane-wave PAW DFT on slabs in the DFT code. Learned potentials proposed the structures, r²SCAN+rVV10 converged them, and any other method is a single point on those. Energies have no zero-point terms. Each member has the fastest of its searched reactions, by transition-state theory at 250 °C and 10 Pa, so the sort can change along the series. A product can fall back until its by-product leaves, or until a further step uses it up, which is assumed to take a second. An H atom that splits off an arriving molecule on a metal is assumed not to return. The layer is one packing in a small periodic cell, on an ideal slab, and a missing molecule repeats in every cell. A real layer has a range of gaps, and boundaries and dirt, and can spread aside to make room. A co-reactant can also change it, as by hydrolysing a silane's remaining ligands. So these numbers don't say whether a real film grows. No barrier in a layer has been checked against a measurement. Forty cases on layers were searched again, from another seed and with twice the effort. In r²SCAN+rVV10, 76 bound states moved by 0.06 eV on average (5% of the binding), and three were lower by 0.2 to 0.9 eV. 126 reactions' tops moved by 0.15 eV (13% of their mean distance from the gas's level): 12 were lower by 0.2 to 1.3 eV, and 14 higher by 0.2 to 1.0. So the fastest rate at 250 °C moved over a hundredfold on 17 of 75 faces. Both searches share their potentials and their rules for sites, and can miss the same path. These are calculated steps on ideal slabs, and no forecast of whether or where a film grows, even where the methods agree. A rule that we built on such steps called 22 of 50 published cases of selective deposition rightly (44%), where always saying “no selectivity” gets 25."], "members": [{"member": "amorphous Al₂O₃ with 7.2 OH per nm²", "r²SCAN+rVV10": -0.38, "rev-vdW-DF2": -0.28, "optB88-vdW": -0.46, "HSE06-D3(BJ)": -0.44}, {"member": "amorphous SiO₂ with 4.1 OH per nm²", "r²SCAN+rVV10": -0.62, "rev-vdW-DF2": -0.42, "optB88-vdW": -0.68, "HSE06-D3(BJ)": -0.71, "ωB97M-V": -0.74}, {"member": "amorphous Si₃N₄ with 4.3 NH₂ and 4.3 NH per nm²", "r²SCAN+rVV10": -0.4, "rev-vdW-DF2": -0.35, "optB88-vdW": -0.52, "HSE06-D3(BJ)": -0.46}, {"member": "bare Mo(110)", "note": "No sound bound state of the whole precursor was found, but a pose reacted as DFT relaxed it."}, {"member": "bare TiN(100)", "note": "It binds more strongly beyond a barrier to its entry. It's held by a transfer of charge, with no bond, and so this depends on its coverage.", "r²SCAN+rVV10": -1.53, "rev-vdW-DF2": -1.03, "optB88-vdW": -1.34}], "agreement": {"margin": 0.1, "all methods": {"on_each_member's_sign": {"agree": 4, "disagree": 0}, "on_each_pair's_order": {"agree": 4, "disagree": 0, "too_close_to_tell": 2}}, "rev-vdW-DF2 against r²SCAN+rVV10": {"on_each_member's_sign": {"agree": 4, "disagree": 0}, "on_each_pair's_order": {"agree": 4, "disagree": 0, "too_close_to_tell": 2}, "mean_difference": 0.213, "mean_absolute_difference_as_percent_of_the_mean_size": 29.0, "mean_absolute_difference_in_changes_between_members_as_percent_of_their_mean_size": 39.5}, "optB88-vdW against r²SCAN+rVV10": {"on_each_member's_sign": {"agree": 4, "disagree": 0}, "on_each_pair's_order": {"agree": 5, "disagree": 0, "too_close_to_tell": 1}, "mean_difference": -0.0175, "mean_absolute_difference_as_percent_of_the_mean_size": 15.4, "mean_absolute_difference_in_changes_between_members_as_percent_of_their_mean_size": 25.9}, "HSE06-D3(BJ) against r²SCAN+rVV10": {"on_each_member's_sign": {"agree": 3, "disagree": 0}, "on_each_pair's_order": {"agree": 2, "disagree": 0, "too_close_to_tell": 1}, "mean_difference": -0.07, "mean_absolute_difference_as_percent_of_the_mean_size": 15.0, "mean_absolute_difference_in_changes_between_members_as_percent_of_their_mean_size": 12.5}}}, {"quantity": "the energy of the fastest reaction's top on the full layer, from the reactants, in eV", "methods_and_checks": ["Plane-wave PAW DFT on slabs in the DFT code. Learned potentials proposed the structures, r²SCAN+rVV10 converged them, and any other method is a single point on those. Energies have no zero-point terms. Each member has the fastest of its searched reactions, by transition-state theory at 250 °C and 10 Pa, so the sort can change along the series. A product can fall back until its by-product leaves, or until a further step uses it up, which is assumed to take a second. An H atom that splits off an arriving molecule on a metal is assumed not to return. The layer is one packing in a small periodic cell, on an ideal slab, and a missing molecule repeats in every cell. A real layer has a range of gaps, and boundaries and dirt, and can spread aside to make room. A co-reactant can also change it, as by hydrolysing a silane's remaining ligands. So these numbers don't say whether a real film grows. No barrier in a layer has been checked against a measurement. Forty cases on layers were searched again, from another seed and with twice the effort. In r²SCAN+rVV10, 76 bound states moved by 0.06 eV on average (5% of the binding), and three were lower by 0.2 to 0.9 eV. 126 reactions' tops moved by 0.15 eV (13% of their mean distance from the gas's level): 12 were lower by 0.2 to 1.3 eV, and 14 higher by 0.2 to 1.0. So the fastest rate at 250 °C moved over a hundredfold on 17 of 75 faces. Both searches share their potentials and their rules for sites, and can miss the same path. These are calculated steps on ideal slabs, and no forecast of whether or where a film grows, even where the methods agree. A rule that we built on such steps called 22 of 50 published cases of selective deposition rightly (44%), where always saying “no selectivity” gets 25."], "members": [{"member": "amorphous Al₂O₃ with 7.2 OH per nm²", "note": "O–H* + MoO₂Cl₂ → O–MoO₂Cl* + HCl.", "r²SCAN+rVV10": 0.73, "rev-vdW-DF2": 1.08, "optB88-vdW": 0.84, "HSE06-D3(BJ)": 0.92}, {"member": "amorphous SiO₂ with 4.1 OH per nm²", "note": "O–H* + MoO₂Cl₂ → O–MoO₂Cl* + HCl.", "r²SCAN+rVV10": 0.18, "rev-vdW-DF2": 0.38, "optB88-vdW": 0.13, "HSE06-D3(BJ)": 0.16, "ωB97M-V": 0.16}, {"member": "amorphous Si₃N₄ with 4.3 NH₂ and 4.3 NH per nm²", "note": "N–H* + MoO₂Cl₂ → N–MoO₂Cl* + HCl. Its top is a constrained structure, and no saddle.", "r²SCAN+rVV10": 1.17, "rev-vdW-DF2": 1.38, "optB88-vdW": 1.2, "HSE06-D3(BJ)": 1.09}, {"member": "bare Mo(110)", "note": "MoO₂Cl₂ → MoO₂Cl* + Cl*. It's taken to have no barrier, which DFT didn't test."}, {"member": "bare TiN(100)", "note": "MoO₂Cl₂ → MoO₂Cl₂*, between the inhibitors. Its top is a constrained structure, and no saddle.", "r²SCAN+rVV10": -1.32, "rev-vdW-DF2": -0.79, "optB88-vdW": -1.14}], "agreement": {"margin": 0.1, "all methods": {"on_each_member's_sign": {"agree": 4, "disagree": 0}, "on_each_pair's_order": {"agree": 6, "disagree": 0}}, "rev-vdW-DF2 against r²SCAN+rVV10": {"on_each_member's_sign": {"agree": 4, "disagree": 0}, "on_each_pair's_order": {"agree": 6, "disagree": 0}, "mean_difference": 0.323, "mean_absolute_difference_as_percent_of_the_mean_size": 37.9, "mean_absolute_difference_in_changes_between_members_as_percent_of_their_mean_size": 14.1}, "optB88-vdW against r²SCAN+rVV10": {"on_each_member's_sign": {"agree": 4, "disagree": 0}, "on_each_pair's_order": {"agree": 6, "disagree": 0}, "mean_difference": 0.0675, "mean_absolute_difference_as_percent_of_the_mean_size": 10.9, "mean_absolute_difference_in_changes_between_members_as_percent_of_their_mean_size": 9.6}, "HSE06-D3(BJ) against r²SCAN+rVV10": {"on_each_member's_sign": {"agree": 3, "disagree": 0}, "on_each_pair's_order": {"agree": 3, "disagree": 0}, "mean_difference": 0.03, "mean_absolute_difference_as_percent_of_the_mean_size": 13.9, "mean_absolute_difference_in_changes_between_members_as_percent_of_their_mean_size": 27.3}}}, {"quantity": "the whole precursor's adsorption energy on the layer with one molecule missing, in eV", "methods_and_checks": ["Plane-wave PAW DFT on slabs in the DFT code. Learned potentials proposed the structures, r²SCAN+rVV10 converged them, and any other method is a single point on those. Energies have no zero-point terms. Each member has the fastest of its searched reactions, by transition-state theory at 250 °C and 10 Pa, so the sort can change along the series. A product can fall back until its by-product leaves, or until a further step uses it up, which is assumed to take a second. An H atom that splits off an arriving molecule on a metal is assumed not to return. The layer is one packing in a small periodic cell, on an ideal slab, and a missing molecule repeats in every cell. A real layer has a range of gaps, and boundaries and dirt, and can spread aside to make room. A co-reactant can also change it, as by hydrolysing a silane's remaining ligands. So these numbers don't say whether a real film grows. No barrier in a layer has been checked against a measurement. Forty cases on layers were searched again, from another seed and with twice the effort. In r²SCAN+rVV10, 76 bound states moved by 0.06 eV on average (5% of the binding), and three were lower by 0.2 to 0.9 eV. 126 reactions' tops moved by 0.15 eV (13% of their mean distance from the gas's level): 12 were lower by 0.2 to 1.3 eV, and 14 higher by 0.2 to 1.0. So the fastest rate at 250 °C moved over a hundredfold on 17 of 75 faces. Both searches share their potentials and their rules for sites, and can miss the same path. These are calculated steps on ideal slabs, and no forecast of whether or where a film grows, even where the methods agree. A rule that we built on such steps called 22 of 50 published cases of selective deposition rightly (44%), where always saying “no selectivity” gets 25."], "members": [{"member": "amorphous Al₂O₃ with 7.2 OH per nm²", "r²SCAN+rVV10": -1.66, "rev-vdW-DF2": -1.46, "optB88-vdW": -1.71, "HSE06-D3(BJ)": -1.8}, {"member": "amorphous SiO₂ with 4.1 OH per nm²", "r²SCAN+rVV10": -0.97, "rev-vdW-DF2": -0.78, "optB88-vdW": -0.96, "HSE06-D3(BJ)": -1.0, "ωB97M-V": -0.98}, {"member": "amorphous Si₃N₄ with 4.3 NH₂ and 4.3 NH per nm²", "r²SCAN+rVV10": -1.08, "rev-vdW-DF2": -0.92, "optB88-vdW": -1.19, "HSE06-D3(BJ)": -1.33}, {"member": "bare Mo(110)", "r²SCAN+rVV10": -4.96, "rev-vdW-DF2": -4.45, "optB88-vdW": -4.45}, {"member": "bare TiN(100)", "r²SCAN+rVV10": -4.82, "rev-vdW-DF2": -4.06, "optB88-vdW": -4.34}], "agreement": {"margin": 0.1, "all methods": {"on_each_member's_sign": {"agree": 5, "disagree": 0}, "on_each_pair's_order": {"agree": 10, "disagree": 0}}, "rev-vdW-DF2 against r²SCAN+rVV10": {"on_each_member's_sign": {"agree": 5, "disagree": 0}, "on_each_pair's_order": {"agree": 10, "disagree": 0}, "mean_difference": 0.364, "mean_absolute_difference_as_percent_of_the_mean_size": 13.5, "mean_absolute_difference_in_changes_between_members_as_percent_of_their_mean_size": 13.0}, "optB88-vdW against r²SCAN+rVV10": {"on_each_member's_sign": {"agree": 5, "disagree": 0}, "on_each_pair's_order": {"agree": 10, "disagree": 0}, "mean_difference": 0.168, "mean_absolute_difference_as_percent_of_the_mean_size": 8.6, "mean_absolute_difference_in_changes_between_members_as_percent_of_their_mean_size": 15.1}, "HSE06-D3(BJ) against r²SCAN+rVV10": {"on_each_member's_sign": {"agree": 3, "disagree": 0}, "on_each_pair's_order": {"agree": 3, "disagree": 0}, "mean_difference": -0.14, "mean_absolute_difference_as_percent_of_the_mean_size": 11.3, "mean_absolute_difference_in_changes_between_members_as_percent_of_their_mean_size": 31.9}}}, {"quantity": "the energy of the fastest reaction's top on the layer with one molecule missing, from the reactants, in eV", "methods_and_checks": ["Plane-wave PAW DFT on slabs in the DFT code. Learned potentials proposed the structures, r²SCAN+rVV10 converged them, and any other method is a single point on those. Energies have no zero-point terms. Each member has the fastest of its searched reactions, by transition-state theory at 250 °C and 10 Pa, so the sort can change along the series. A product can fall back until its by-product leaves, or until a further step uses it up, which is assumed to take a second. An H atom that splits off an arriving molecule on a metal is assumed not to return. The layer is one packing in a small periodic cell, on an ideal slab, and a missing molecule repeats in every cell. A real layer has a range of gaps, and boundaries and dirt, and can spread aside to make room. A co-reactant can also change it, as by hydrolysing a silane's remaining ligands. So these numbers don't say whether a real film grows. No barrier in a layer has been checked against a measurement. Forty cases on layers were searched again, from another seed and with twice the effort. In r²SCAN+rVV10, 76 bound states moved by 0.06 eV on average (5% of the binding), and three were lower by 0.2 to 0.9 eV. 126 reactions' tops moved by 0.15 eV (13% of their mean distance from the gas's level): 12 were lower by 0.2 to 1.3 eV, and 14 higher by 0.2 to 1.0. So the fastest rate at 250 °C moved over a hundredfold on 17 of 75 faces. Both searches share their potentials and their rules for sites, and can miss the same path. These are calculated steps on ideal slabs, and no forecast of whether or where a film grows, even where the methods agree. A rule that we built on such steps called 22 of 50 published cases of selective deposition rightly (44%), where always saying “no selectivity” gets 25."], "members": [{"member": "amorphous Al₂O₃ with 7.2 OH per nm²", "note": "O–H* + MoO₂Cl₂ → O–MoO₂Cl* + HCl.", "r²SCAN+rVV10": -0.99, "rev-vdW-DF2": -0.8, "optB88-vdW": -1.04, "HSE06-D3(BJ)": -1.06}, {"member": "amorphous SiO₂ with 4.1 OH per nm²", "note": "O–H* + MoO₂Cl₂ → O–MoO₂Cl* + HCl.", "r²SCAN+rVV10": -0.41, "rev-vdW-DF2": -0.21, "optB88-vdW": -0.4, "HSE06-D3(BJ)": -0.39, "ωB97M-V": -0.31}, {"member": "amorphous Si₃N₄ with 4.3 NH₂ and 4.3 NH per nm²", "note": "N–H* + MoO₂Cl₂ → N–MoO₂Cl* + HCl.", "r²SCAN+rVV10": 0.0, "rev-vdW-DF2": 0.09, "optB88-vdW": -0.14, "HSE06-D3(BJ)": -0.27}, {"member": "bare Mo(110)", "note": "MoO₂Cl₂ → MoO₂Cl* + Cl*. It's taken to have no barrier, which DFT didn't test."}, {"member": "bare TiN(100)", "note": "No further reaction was searched, since in the learned potential the precursor reacts freely with the face itself. The products of scission of its Mo–Cl bond didn't keep their bonds as DFT relaxed them."}], "agreement": {"margin": 0.1, "all methods": {"on_each_member's_sign": {"agree": 2, "disagree": 0, "too_close_to_tell": 1}, "on_each_pair's_order": {"agree": 3, "disagree": 0}}, "rev-vdW-DF2 against r²SCAN+rVV10": {"on_each_member's_sign": {"agree": 2, "disagree": 0, "too_close_to_tell": 1}, "on_each_pair's_order": {"agree": 3, "disagree": 0}, "mean_difference": 0.16, "mean_absolute_difference_as_percent_of_the_mean_size": 34.3, "mean_absolute_difference_in_changes_between_members_as_percent_of_their_mean_size": 11.1}, "optB88-vdW against r²SCAN+rVV10": {"on_each_member's_sign": {"agree": 2, "disagree": 0, "too_close_to_tell": 1}, "on_each_pair's_order": {"agree": 3, "disagree": 0}, "mean_difference": -0.06, "mean_absolute_difference_as_percent_of_the_mean_size": 14.3, "mean_absolute_difference_in_changes_between_members_as_percent_of_their_mean_size": 15.2}, "HSE06-D3(BJ) against r²SCAN+rVV10": {"on_each_member's_sign": {"agree": 2, "disagree": 0, "too_close_to_tell": 1}, "on_each_pair's_order": {"agree": 3, "disagree": 0}, "mean_difference": -0.107, "mean_absolute_difference_as_percent_of_the_mean_size": 25.7, "mean_absolute_difference_in_changes_between_members_as_percent_of_their_mean_size": 29.3}}}]}